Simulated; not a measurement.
{"property": "energy of slip along a plane", "host": "TiAl3", "host_structure": "D0₂₂", "slip": "slip by 1/2[1 1 -1] on (1 1 2)", "series": ["The slip by 1/2[1 1 -1] on (1 1 2) in D0₂₂ crystals", "Slip in D0₂₂ TiAl3"], "definition": "It's the generalised stacking-fault energy: the excess over the perfect crystal, for each unit of area, as the crystal above a plane slips on that below. Its highest value is the unstable fault energy, and isn't a dislocation's Peierls barrier. On the straight path the atoms and the cell relax only along the normal. On the free path they also relax sideways, at right angles to the vector. No atom relaxes along the vector, and the plane keeps its smallest cell, so a lower route may exist. This slip was chosen for its wide gap and short vector, and needn't be one that the crystal uses. Where the plane has unlike gaps between its layers of atoms, the curve is for one of them, which the structure shows.", "method": "r²SCAN, with plane waves and PAW, in a leaning periodic cell of 40 atoms with no vacuum, and one slip plane in its 23 Å. The learned potential PET-MAD mapped 187 shifts, up to 1.8 Å to either side of the straight path. Its lowest route gave the free path's starts. The plane waves faded out smoothly about a cutoff of 360 eV, with Gaussian smearing of 0.2 eV, and energies are taken to zero width. It was relaxed on 7×6×1 k-points, and its energy is on 11×11×2. The DFT code's search for lower electronic states ran on each final structure, on the coarser mesh, and included magnetic ones. PBEsol, RPBE and LDA repeated the highest points as single points on r²SCAN's structures, at 330, 330 and 330 eV. The structures were scaled by 0.998 for PBEsol, 1.013 for RPBE and 0.989 for LDA, which brings the pure host to that functional's own volume. There is no spin–orbit coupling, and no vibration or temperature. Neighbours are listed out to 3.30 Å, or to 1.22 times the nearest one's distance if that is more.", "known_errors": "The energy of slip hasn't been checked against measurements. Cells half as long again moved six curves' tops by 0.3% on average. A search on a wider grid, with about four times the points, found no lower unbroken path for any of 20 curves drawn at random.", "geometry_r2SCAN": {"vector_in_the_printed_cells_ang": [-5.063, 0.0, 0.0], "its_length_ang": 5.063, "gap_between_the_atomic_planes_ang": 2.287}, "straight_path": {"highest_energy_mJ_per_m2": {"r2SCAN": 1594, "PBEsol": 1518, "RPBE": 1390, "LDA": 1550}, "its_share_of_the_vector": 0.67, "steepest_slope_r2SCAN_GPa": 15.8, "curve_r2SCAN": {"share_of_the_vector": [0.062, 0.125, 0.188, 0.25, 0.312, 0.375, 0.438, 0.5, 0.562, 0.625, 0.67, 0.688, 0.75, 0.812, 0.875, 0.938], "energy_mJ_per_m2": [199, 594, 877, 950, 817, 579, 520, 816, 1254, 1541, 1594, 1586, 1447, 1128, 662, 201], "restoring_stress_GPa": [10.98, 11.77, 5.84, -1.1, -6.96, -6.6, 3.85, 13.36, 12.69, 5.37, 0.24, -1.46, -7.14, -12.8, -15.79, -11.94], "expansion_along_the_normal_ang": [0.02, 0.08, 0.14, 0.14, 0.07, -0.01, -0.04, 0.04, 0.33, 0.33, 0.32, 0.25, 0.15, 0.05], "shortest_distance_across_the_plane_ang": ["Al–Al 2.76", "Al–Al 2.74", "Al–Al 2.76", "Al–Al 2.76", "Al–Al 2.74", "Al–Al 2.76", "Al–Al 2.67", "Al–Al 2.60", "Al–Al 2.62", "Ti–Al 2.66", "Al–Ti 2.67", "Al–Ti 2.67", "Ti–Al 2.66", "Ti–Al 2.63", "Al–Ti 2.61", "Al–Al 2.61"]}, "at_the_highest_point_r2SCAN": {"on_the_coarser_mesh_mJ_per_m2": 1586, "nearest_inequivalent_atoms": [{"element": "Al", "height_ang": -1.36, "neighbours_ang": "1 Ti at 2.628, 1 Ti at 2.673, 2 Ti at 2.709, 2 Al at 2.808, 4 Al at 2.871", "bader_charge_e": -0.4}, {"element": "Al", "height_ang": -1.31, "neighbours_ang": "1 Al at 2.681, 2 Al at 2.705, 1 Al at 2.722, 1 Al at 2.828, 1 Ti at 2.837, 2 Al at 2.871, 2 Ti at 2.872", "bader_charge_e": -0.34}, {"element": "Ti", "height_ang": -1.21, "neighbours_ang": "1 Al at 2.673, 2 Al at 2.709, 1 Al at 2.744, 4 Al at 2.872, 2 Al at 2.926", "bader_charge_e": 0.87}, {"element": "Ti", "height_ang": 1.31, "neighbours_ang": "1 Al at 2.673, 2 Al at 2.709, 1 Al at 2.744, 4 Al at 2.872, 2 Al at 2.926", "bader_charge_e": 0.87}, {"element": "Al", "height_ang": 1.41, "neighbours_ang": "1 Al at 2.681, 2 Al at 2.705, 1 Al at 2.722, 1 Al at 2.828, 1 Ti at 2.837, 2 Al at 2.871, 2 Ti at 2.872", "bader_charge_e": -0.34}, {"element": "Al", "height_ang": 1.46, "neighbours_ang": "1 Ti at 2.628, 1 Ti at 2.673, 2 Ti at 2.709, 2 Al at 2.808, 4 Al at 2.871", "bader_charge_e": -0.4}], "cell_ang": [[5.063, 0.0, 0.0], [0.0, 5.41, 0.0], [2.407, 0.0, 23.192]], "atoms_ang": ["Ti 3.618 2.705 1.075", "Al 3.618 0.000 1.075", "Al 1.086 4.057 1.075", "Al 1.086 1.352 1.075", "Ti 2.172 0.000 3.362", "Al 2.172 2.705 3.357", "Al 4.704 1.352 3.357", "Al 4.704 4.057 3.357", "Ti 0.727 2.705 5.646", "Al 0.727 0.000 5.639", "Al 3.259 4.057 5.641", "Al 3.259 1.352 5.641", "Ti 4.345 0.000 7.928", "Al 4.345 2.705 7.939", "Al 1.813 1.352 7.915", "Al 1.813 4.057 7.915", "Ti 2.900 2.705 10.271", "Al 2.900 0.000 10.122", "Al 5.431 4.057 10.173", "Al 5.431 1.352 10.173", "Ti 3.125 0.000 12.786", "Al 3.125 2.705 12.935", "Al 5.657 1.352 12.885", "Al 5.657 4.057 12.885", "Ti 1.680 2.705 15.130", "Al 1.680 0.000 15.118", "Al 4.212 4.057 15.143", "Al 4.212 1.352 15.143", "Ti 5.298 0.000 17.412", "Al 5.298 2.705 17.419", "Al 2.766 1.352 17.416", "Al 2.766 4.057 17.416", "Ti 3.853 2.705 19.696", "Al 3.853 0.000 19.700", "Al 6.384 4.057 19.700", "Al 6.384 1.352 19.700", "Ti 2.407 0.000 21.983", "Al 2.407 2.705 21.983", "Al 4.939 1.352 21.983", "Al 4.939 4.057 21.983"]}}, "free_path": "It leapt 1.6 Å sideways between two points, past a ridge that wasn't calculated, so it gives no barrier.", "perfect_crystal_r2SCAN": {"space_group": "I4/mmm (139)", "unstrained_cell_to_which_the_indices_refer": {"a_ang": 3.825, "b_ang": 3.825, "c_ang": 8.56, "alpha": 90.0, "beta": 90.0, "gamma": 90.0}, "bulk_modulus_at_fixed_shape_and_sites_GPa": 115, "atoms": [{"element": "Ti", "neighbours_ang": "4 Al at 2.705, 8 Al at 2.870", "bader_charge_e": 0.89}, {"element": "Al", "neighbours_ang": "4 Ti at 2.705, 8 Al at 2.870", "bader_charge_e": -0.27}]}, "run_times": ["r²SCAN relaxation of the perfect crystal, in the DFT code (4 atoms): 43 s on 8 vCPUs (AMD EPYC).", "a search of paths of slip on the learned potential PET-MAD (24 atoms): 39 s on 16 vCPUs (AMD EPYC).", "r²SCAN single points of the perfect crystal, in the DFT code (40 atoms): 141 s on 8 vCPUs (AMD EPYC).", "r²SCAN relaxations and single points along a slip, in the DFT code, 32 runs (40 atoms): 71 to 347 s each on 16 vCPUs (AMD EPYC).", "PBEsol search for the perfect crystal's volume, in the DFT code (4 atoms): 13 s on 8 vCPUs (AMD EPYC).", "PBEsol single points on r²SCAN's structures, in the DFT code (40 atoms): 91 s on 16 vCPUs (AMD EPYC).", "RPBE search for the perfect crystal's volume, in the DFT code (4 atoms): 16 s on 8 vCPUs (AMD EPYC).", "RPBE single points on r²SCAN's structures, in the DFT code (40 atoms): 98 s on 16 vCPUs (AMD EPYC).", "LDA search for the perfect crystal's volume, in the DFT code (4 atoms): 13 s on 8 vCPUs (AMD EPYC).", "LDA single points on r²SCAN's structures, in the DFT code (40 atoms): 99 s on 16 vCPUs (AMD EPYC)."]}